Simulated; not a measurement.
{"material": "Fm-3m TaC(100) on I-42m Zr₃GeO₈(001)", "family": "metals on semiconductors and insulators", "design": {"substrate": "Zr3GeO8", "film": "TaC", "fit": 1}, "method": "One abrupt interface between two stoichiometric slabs in vacuum, at 0 K, with the film strained to the substrate. Indices are on the axes of each space group's standard setting. Each crystal was relaxed beforehand in r²SCAN+rVV10 in VASP. The learned potential PET-MAD ranked its faces and endings, and with D3 chose the arrangement, and but for magnetic metals and some other magnets set the film's thinning and inner displacements and each slab's far face, which DFT holds as they are. r²SCAN+rVV10 in our DFT code (PAW, 480 eV, dipole correction) relaxed up to 6 Å on each side of the interface, and the same atoms of each slab alone, for up to three pairs of endings. The values are those of the pair with the highest work of separation less the cost of its two cuts, which is the potential's less what the bare slabs gain in DFT. Band edges are those of the unstrained bulk crystals in HSE06, plus any spin–orbit shift from r²SCAN in VASP, lined up by the atoms' potentials in each slab's middle, and followed to the interface along any field there.", "check_against_measurements": {"summary": "The barriers were compared with published measurements on 249 pairs, whatever face was measured and with a pair's two barriers related by its measured gap, and were 0.45 eV off for electrons and 0.53 for holes (root mean square), with the largest misses on wide gaps. Their differences between two substrates under one metal beat predicting none, though for electrons only narrowly without the gaps of over 5 eV, but those between two metals on one substrate didn't: they were 0.44 eV off against 0.38, though 70% of those measured at 0.2 eV or more had the right sign. The works were compared with those of 62 pairs, mostly from liquid drops on ceramics or glass and then raised by 28% (the median by which the solid metals' calculated surface energies exceed their liquids' measured surface tensions), and were 0.76 J/m² too high on average, most of all on nitrides, SiC and diamond, and their differences were worse than predicting none (1.04 against 0.54 J/m²). The dipole is unchecked. Where two metals' barriers were calculated to differ by 0.65 eV or more, the measured difference was typically a third of that, so a ranking of metals is the calculation's, and may not hold in real contacts. The 25 electron barriers that were calculated at 0.6 eV or less, with 1.5 eV or more for holes, were 0.5 eV too low on average. About a fifth of the library was added after this comparison: most of its magnets, ordered alloys and semimetals, every crystal of over 24 atoms, and those with Pr, Nd or a noble gas. Eleven electron barriers with those metals, seven of them Cr's, were then 0.77 eV off, or 0.43 without Cr on BN, which was 2.2 eV too low. Three more were stopped unfinished.", "properties": {"electron barrier": {"bar": "missed, with an error in a change of substrate of 0.63 eV, against a bar of 0.40 and 1.31 for predicting no change", "least_change_taken_as_resolved": "0.65 eV"}, "hole barrier": {"bar": "missed, with an error in a change of substrate of 0.80 eV, against a bar of 0.40 and 1.71 for predicting no change", "least_change_taken_as_resolved": "0.8 eV"}}, "failed": {"a barrier's change between two metals on one substrate": "an error of 0.44 eV, against a bar of 0.40 and 0.38 for predicting no change", "work of separation": "an error in a change of 1.04 J/m², against a bar of 0.45 and 0.54 for predicting no change"}}, "warnings": ["Nothing tests how far the two crystals would react in time, or whether this interface could be grown. Other faces, endings or oxygen contents can give very different values."], "caution": "Some of these results are doubtful; see the notes after them.", "substrate": {"formula": "Zr3GeO8", "space_group": "I-42m", "lattice_lengths_A": [5.009, 5.009, 10.454], "face": "(001)", "cells_in_the_ending": 1, "outer_planes_before_relaxing": "O₂, Zr₂ at 1.0 Å, O₂ at 1.9 Å, O₂ at 2.6 Å", "on_the_relaxed_bare_face": "each element's outermost atom lies at a depth of 0.0 Å for O, 0.9 Å for Zr and 3.6 Å for Ge", "hse06_gap_eV": 5.72, "r2scan_rvv10_gap_without_spin_orbit_coupling_eV": 4.58, "spin_orbit_coupling_included": true, "bare_ionisation_energy_eV": 8.75, "bare_electron_affinity_eV": 3.04}, "film": {"formula": "TaC", "space_group": "Fm-3m", "lattice_lengths_A": [4.455, 4.455, 4.455], "face": "(100)", "cells_in_the_ending": 1, "outer_planes_before_relaxing": "TaC, TaC at 2.2 Å", "on_the_relaxed_bare_face": "each element's outermost atom lies at a depth of 0.0 Å for C and 0.2 Å for Ta", "note": "The lattice lengths are the unstrained crystal's, and the bare levels the strained film's.", "bare_work_function_eV": 3.61}, "fit": "5 cells of TaC(100) on 2 of Zr₃GeO₈(001), with [031] along [110], in 50.2 Å² and 156 atoms; the film is strained by +0.5% and +0.5% in the plane and +0.1% along its normal", "values": {"electron_barrier_eV": 1.35, "hole_barrier_eV": 4.37, "work_of_separation_J_per_m2": 1.57, "shortest_distance_across_A": 2.1, "interface_dipole_eV": -0.78}, "standard_errors": {}, "definitions": {"electron_barrier_eV": "The substrate's conduction edge less the Fermi level.", "hole_barrier_eV": "The Fermi level less the substrate's valence edge.", "work_of_separation_J_per_m2": "The energy to part the interface into two relaxed slabs, with the film still strained.", "shortest_distance_across_A": "The shortest distance between an atom of the substrate and one of the film.", "interface_dipole_eV": "How far joining raises the film's levels against the substrate's, from where a common vacuum level puts them."}, "search": ["the learned potential PET-MAD, with D3's dispersion, relaxed 32 placings of 2 pairs of endings, and has a work of separation of 1.63 J/m² for this one", "Zr₃GeO₈ ends, before relaxing and in one cell of its face, in O₂, Zr₂ at 1.0 Å, O₂ at 1.9 Å, O₂ at 2.6 Å", "TaC ends, before relaxing and in one cell of its face, in TaC, TaC at 2.2 Å"], "other_endings": ["in the same DFT with Zr₃GeO₈ ending in O₂, ZrGe at 0.9 Å, O₂ at 1.9 Å, O₂ at 2.6 Å, which ranks 0.26 J/m² behind: electron barrier 0.98 eV, hole barrier 4.74 eV, dipole −0.31 eV and work of separation 1.32 J/m², with a bare ionisation energy of 8.66 eV for Zr₃GeO₈ and C–Ge nearest across (its joined cell's furthest atom, of O, moved 1.57 Å; less sure, for a rearranged joined cell)"], "bonding": "shortest distance across 2.10 Å (Ta–O, the film's atom first); contacts within 1.17 times their covalent radii and 0.7 Å of both atoms' shortest: Ta–O 8.0 per nm² at 2.10–2.16 Å, C–Zr 8.0 per nm² at 2.64–2.93 Å", "structure": {"cell_A": [[5.009, 5.009, 0.0], [-5.009, 5.009, 0.0], [0.0, 0.0, 48.0]], "symbols": "O O Zr Ge O O O O Zr Zr O O O O Zr Ge O O O O Zr Zr O O O O Zr Ge O O O O Zr Zr O O O O Zr Ge O O O O Zr Zr O O O O Zr Ge O O O O Zr Zr O O O O Zr Ge O O O O Zr Zr O O O O Zr Ge O O O O Zr Zr O O O O Zr Ge O O O O Zr Zr O O Ta C Ta C Ta C Ta C Ta C Ta C Ta C Ta C Ta C Ta C Ta C Ta C Ta C Ta C Ta C Ta C Ta C Ta C Ta C Ta C Ta C Ta C Ta C Ta C Ta C Ta C Ta C Ta C Ta C Ta C", "substrate_atoms": 96, "positions_from_the_learned_potential_A": [[3.66, 3.67, 7.38], [1.33, 1.34, 7.38], [5.0, 5.01, 8.32], [2.5, 2.51, 8.09], [-1.43, 6.43, 9.05], [1.42, 3.58, 9.05], [0.96, 0.97, 9.99], [4.04, 4.04, 9.99], [-0.0, 2.51, 10.88], [-2.51, 5.01, 10.88], [-1.53, 6.54, 11.81], [1.53, 3.48, 11.8], [1.07, 1.07, 12.57], [3.94, 3.94, 12.57], [2.5, 2.5, 13.51], [0.0, 0.0, 13.51], [1.07, 3.94, 14.44], [-1.07, 6.08, 14.44], [3.49, 3.49, 15.17], [1.52, 1.52, 15.17], [-2.5, 5.01, 16.12], [0.0, 2.5, 16.12], [0.99, 4.02, 17.07], [-0.99, 5.99, 17.07], [3.57, 3.57, 17.8], [1.44, 1.44, 17.8], [0.0, 0.0, 18.73], [2.5, 2.5, 18.73], [-1.44, 6.44, 19.67], [1.44, 3.57, 19.67], [0.99, 0.99, 20.39], [4.02, 4.02, 20.39], [0.0, 2.5, 21.35], [-2.5, 5.01, 21.35], [-1.49, 6.52, 22.37], [1.49, 3.5, 22.37], [-3.85, 6.08, 23.06], [3.85, 3.94, 23.06], [-2.5, 7.51, 24.05], [0.0, 10.02, 23.81], [1.01, 3.95, 24.94], [-1.01, 6.06, 24.94], [3.33, 3.52, 25.89], [-3.33, 6.5, 25.89], [-1.8, 5.12, 26.73], [-0.18, 1.99, 26.51], [-0.01, 3.79, 27.44], [0.01, 6.23, 27.44], [-1.35, 3.67, 7.38], [1.33, 6.35, 7.38], [-0.01, 5.01, 8.32], [2.5, 7.51, 8.09], [3.58, 6.43, 9.05], [1.42, 8.59, 9.05], [0.96, 5.97, 9.99], [-0.97, 4.04, 9.99], [-0.0, 7.52, 10.88], [2.5, 5.01, 10.88], [-1.53, 1.53, 11.81], [-3.48, 3.48, 11.8], [1.07, 6.08, 12.57], [-1.07, 3.94, 12.57], [-2.5, 2.5, 13.51], [0.0, 5.01, 13.51], [-3.94, 3.94, 14.44], [-1.07, 1.07, 14.44], [-1.52, 3.49, 15.17], [1.52, 6.53, 15.17], [2.5, 5.01, 16.12], [0.0, 7.51, 16.12], [0.99, 9.03, 17.07], [4.02, 5.99, 17.07], [-1.44, 3.57, 17.8], [1.44, 6.44, 17.8], [0.0, 5.01, 18.73], [-2.5, 2.5, 18.73], [3.57, 6.44, 19.67], [1.44, 8.58, 19.67], [0.99, 5.99, 20.39], [-0.99, 4.02, 20.39], [0.0, 7.51, 21.35], [2.5, 5.01, 21.35], [-1.49, 1.5, 22.32], [1.49, 8.52, 22.32], [1.1, 6.08, 23.04], [-1.1, 3.93, 23.04], [2.5, 7.51, 23.96], [0.0, 5.01, 23.88], [0.93, 8.88, 24.78], [-0.93, 1.14, 24.78], [-1.6, 3.43, 25.66], [1.59, 6.59, 25.65], [1.8, 4.89, 26.73], [0.18, 8.03, 26.51], [-3.6, 4.38, 27.41], [3.6, 5.64, 27.41], [-0.5, 8.51, 40.4], [-3.51, 4.5, 40.62], [3.5, 5.5, 38.27], [-0.5, 8.51, 38.34], [-0.5, 8.51, 36.1], [-2.51, 7.51, 36.1], [3.5, 5.51, 33.85], [-0.51, 8.51, 33.89], [-0.45, 8.53, 31.67], [3.5, 5.5, 31.65], [3.54, 5.55, 29.49], [-0.53, 8.48, 29.33], [2.5, 7.51, 40.4], [-0.5, 3.5, 40.62], [-3.51, 4.5, 38.27], [2.5, 7.51, 38.34], [2.5, 7.51, 36.1], [0.5, 6.51, 36.1], [-3.51, 4.5, 33.85], [2.5, 7.51, 33.91], [2.5, 7.51, 31.7], [-3.51, 4.51, 31.65], [-3.54, 4.48, 29.49], [-2.5, 2.51, 29.39], [-1.5, 5.51, 40.4], [0.5, 6.51, 40.62], [-2.51, 7.51, 38.27], [-1.5, 5.5, 38.34], [-1.51, 5.5, 36.1], [-3.51, 4.5, 36.1], [-2.51, 7.51, 33.86], [-1.5, 5.51, 33.89], [-1.53, 5.43, 31.67], [-2.5, 7.51, 31.66], [-2.5, 7.51, 29.63], [-1.58, 5.5, 29.36], [1.5, 4.5, 40.4], [3.51, 5.5, 40.62], [0.5, 6.51, 38.27], [1.5, 4.5, 38.34], [1.5, 4.5, 36.1], [-0.5, 3.5, 36.1], [0.5, 6.51, 33.84], [1.5, 4.5, 33.89], [1.52, 4.58, 31.66], [0.47, 6.51, 31.64], [0.49, 6.5, 29.52], [1.58, 4.52, 29.35], [0.5, 1.5, 40.4], [-2.5, 7.51, 40.62], [-0.5, 3.5, 38.27], [0.5, 1.5, 38.34], [0.5, 1.5, 36.1], [3.5, 5.5, 36.1], [-0.51, 3.51, 33.84], [0.5, 1.5, 33.89], [0.45, 1.47, 31.67], [-0.47, 3.5, 31.65], [-0.49, 3.52, 29.52], [0.53, 1.54, 29.33]], "relaxed_positions_A": [[3.66, 3.67, 7.38], [1.33, 1.34, 7.38], [5.0, 5.01, 8.32], [2.5, 2.51, 8.09], [-1.43, 6.43, 9.05], [1.42, 3.58, 9.05], [0.96, 0.97, 9.99], [4.04, 4.04, 9.99], [-0.0, 2.51, 10.88], [-2.51, 5.01, 10.88], [-1.53, 6.54, 11.81], [1.53, 3.48, 11.8], [1.07, 1.07, 12.57], [3.94, 3.94, 12.57], [2.5, 2.5, 13.51], [0.0, 0.0, 13.51], [1.07, 3.94, 14.44], [-1.07, 6.08, 14.44], [3.49, 3.49, 15.17], [1.52, 1.52, 15.17], [-2.5, 5.01, 16.12], [0.0, 2.5, 16.12], [0.99, 4.02, 17.07], [-0.99, 5.99, 17.07], [3.57, 3.57, 17.8], [1.44, 1.44, 17.8], [0.0, 0.0, 18.73], [2.5, 2.5, 18.73], [-1.44, 6.44, 19.67], [1.44, 3.57, 19.67], [0.99, 0.99, 20.39], [4.02, 4.02, 20.39], [0.0, 2.5, 21.35], [-2.5, 5.01, 21.35], [-1.49, 6.52, 22.33], [1.49, 3.49, 22.33], [-3.87, 6.07, 23.02], [3.87, 3.94, 23.02], [-2.5, 7.51, 24.07], [0.0, 10.02, 23.82], [1.02, 3.96, 24.91], [-1.02, 6.06, 24.91], [3.35, 3.51, 25.83], [-3.35, 6.5, 25.83], [-1.78, 5.13, 26.74], [-0.2, 1.98, 26.53], [-0.04, 3.78, 27.41], [0.04, 6.23, 27.41], [-1.35, 3.67, 7.38], [1.33, 6.35, 7.38], [-0.01, 5.01, 8.32], [2.5, 7.51, 8.09], [3.58, 6.43, 9.05], [1.42, 8.59, 9.05], [0.96, 5.97, 9.99], [-0.97, 4.04, 9.99], [-0.0, 7.52, 10.88], [2.5, 5.01, 10.88], [-1.53, 1.53, 11.81], [-3.48, 3.48, 11.8], [1.07, 6.08, 12.57], [-1.07, 3.94, 12.57], [-2.5, 2.5, 13.51], [0.0, 5.01, 13.51], [-3.94, 3.94, 14.44], [-1.07, 1.07, 14.44], [-1.52, 3.49, 15.17], [1.52, 6.53, 15.17], [2.5, 5.01, 16.12], [0.0, 7.51, 16.12], [0.99, 9.03, 17.07], [4.02, 5.99, 17.07], [-1.44, 3.57, 17.8], [1.44, 6.44, 17.8], [0.0, 5.01, 18.73], [-2.5, 2.5, 18.73], [3.57, 6.44, 19.67], [1.44, 8.58, 19.67], [0.99, 5.99, 20.39], [-0.99, 4.02, 20.39], [0.0, 7.51, 21.35], [2.5, 5.01, 21.35], [-1.5, 1.51, 22.28], [1.5, 8.51, 22.28], [1.09, 6.08, 23.01], [-1.09, 3.94, 23.01], [2.5, 7.51, 23.97], [0.0, 5.01, 23.89], [0.94, 8.87, 24.76], [-0.94, 1.14, 24.76], [-1.59, 3.42, 25.64], [1.59, 6.59, 25.64], [1.78, 4.89, 26.74], [0.2, 8.04, 26.52], [-3.59, 4.41, 27.37], [3.58, 5.61, 27.37], [-0.5, 8.52, 40.37], [-3.5, 4.51, 40.59], [3.51, 5.51, 38.24], [-0.5, 8.51, 38.32], [-0.5, 8.51, 36.07], [-2.5, 7.51, 36.07], [3.51, 5.51, 33.84], [-0.5, 8.51, 33.87], [-0.47, 8.51, 31.64], [3.5, 5.5, 31.64], [3.54, 5.54, 29.47], [-0.52, 8.48, 29.33], [2.51, 7.52, 40.37], [-0.5, 3.51, 40.59], [-3.51, 4.51, 38.24], [2.5, 7.51, 38.32], [2.5, 7.51, 36.07], [0.5, 6.51, 36.07], [-3.51, 4.51, 33.84], [2.5, 7.51, 33.87], [2.5, 7.51, 31.64], [-3.5, 4.51, 31.64], [-3.55, 4.48, 29.47], [-2.5, 2.5, 29.4], [-1.5, 5.51, 40.37], [0.5, 6.51, 40.59], [-2.5, 7.51, 38.24], [-1.5, 5.51, 38.32], [-1.5, 5.51, 36.07], [-3.51, 4.51, 36.07], [-2.5, 7.51, 33.83], [-1.5, 5.51, 33.86], [-1.53, 5.47, 31.64], [-2.5, 7.51, 31.61], [-2.5, 7.51, 29.55], [-1.56, 5.5, 29.35], [1.51, 4.51, 40.37], [3.51, 5.51, 40.59], [0.5, 6.51, 38.24], [1.5, 4.51, 38.32], [1.5, 4.51, 36.07], [-0.5, 3.51, 36.07], [0.5, 6.51, 33.83], [1.5, 4.5, 33.86], [1.53, 4.55, 31.64], [0.49, 6.51, 31.65], [0.52, 6.5, 29.5], [1.56, 4.52, 29.35], [0.5, 1.5, 40.37], [-2.5, 7.51, 40.59], [-0.5, 3.51, 38.24], [0.5, 1.5, 38.32], [0.5, 1.5, 36.07], [3.51, 5.51, 36.07], [-0.5, 3.51, 33.83], [0.5, 1.51, 33.87], [0.47, 1.51, 31.64], [-0.49, 3.51, 31.65], [-0.52, 3.51, 29.5], [0.52, 1.53, 29.33]], "largest_force_eV_per_A": 0.065}, "notes_on_the_results": {"known_limit": "Against measurements of liquid metals on crystals with a gap, this method's works of separation did worse than predicting no change. They are those of ideal, clean faces, and can be many times the measured ones, above all on diamond, SiC and nitrides. Our DFT code often warns that a k-mesh, which is shifted off Γ, lacks the crystal's symmetry. For 107 bulk crystals with that warning, the HSE06 gaps were within 0.1 eV of VASP's. Its effect on the slabs is untested. "}, "run_times": ["structure search with the learned potential PET-MAD and D3 (156 atoms): 522 s on 16 vCPUs (AMD EPYC).", "r²SCAN+rVV10 potentials and edges of a bulk crystal in our DFT code (12 atoms): 9 s on 16 vCPUs (Intel Xeon).", "HSE06 band edges of a bulk crystal in our DFT code (12 atoms): 13 s on 16 vCPUs (AMD EPYC).", "r²SCAN+rVV10 relaxation of a slab in our DFT code, 5 runs (60 to 156 atoms): 51 to 381 s each on 16 vCPUs (Intel Xeon).", "r²SCAN+rVV10 single point of a slab in our DFT code, 2 runs (156 atoms): 227 s each on 60 vCPUs (AMD EPYC, Intel Xeon).", "r²SCAN+rVV10 single point of a slab in our DFT code, 3 runs (60 to 96 atoms): 50 to 243 s each on 16 vCPUs (Intel Xeon)."]}